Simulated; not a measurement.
{"formula": "Ba3GdScS6", "space_group": "R-3c", "property": "magnetic ground state among collinear orders", "method": {"name": "r²SCAN+rVV10", "program": "dft", "known_error": "On compounds whose moments are Gd's in our tests, it told rightly whether a magnet has a net moment or is an antiferromagnet in 74 of 88, and gave a net moment to 14 of the 68 antiferromagnets. Its competing phases and elements may have used any of our builds. Put on one zero, their energies agreed within 0.13 meV per atom in nine of ten, but about one magnetic run in fifty ended in another state."}, "notes": ["The moments are spins alone, and a site's is that within a sphere whose radius is about 0.4 of its atom's shortest bond.", "The gap in r²SCAN+rVV10 is typically 20 to 30% too narrow, by our tests."], "caution": "Some of these results are doubtful; see the notes after them.", "structure": {"cell": {"a": 12.077, "c": 13.845}, "sites": [["Ba", "18e", 0.3763, 0, 0.25], ["Gd", "6a", 0, 0, 0.25], ["Sc", "6b", 0, 0, 0], ["S", "36f", 0.0241, 0.1803, 0.3856]], "relaxed_in": "r²SCAN+rVV10", "starting_structure": "a guess, made by putting other elements into another crystal's structure, and relaxing or resizing it with learned potentials"}, "values": {"magnetic_order": "ferromagnetic", "kind_of_order_is_decided_in_this_method": false, "net_moment_μB_per_formula_unit": 7.0, "magnetisation_T": 0.28, "site_moments_μB": {"Gd": 6.97}}, "ground_state": {"method": "r²SCAN+rVV10", "program": "dft", "energy_above_hull_meV_per_atom": 0}, "notes_on_the_results": {"notes": ["The lowest orders that were compared lie within 1 meV per magnetic atom of each other, so in this method the crystal would order only below about 10 K, if at all, unless other pairs of spins couple more strongly.", "The magnetic order is undecided, since the lowest states are too close to rank with confidence. One of them has opposed spins and no net moment, and the values are for another.", "This is the lowest state found from five collinear starts. With the full k-points, and relaxed only where that promised a gain, the best other state, in which the share of Gd–Gd pairs that are opposed is all at 6.92 Å and all at 7.34 Å, lies within 0.1 meV per Gd of it. The gap depends on the order: in r²SCAN+rVV10 and on the same k-points, another state, with opposed spins and no net moment, has a gap that is 0.12 eV wider."]}}